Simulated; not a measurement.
{"material": "Cmcm ZrSi₂(010) on Fm-3m BaTe(100)", "family": "metals on semiconductors and insulators", "design": {"substrate": "BaTe", "film": "ZrSi2", "fit": 1}, "method": "One abrupt interface between two stoichiometric slabs in vacuum, at 0 K, with the film strained to the substrate. Indices are on the axes of each space group's standard setting. Each crystal was relaxed beforehand in r²SCAN+rVV10 in VASP. The learned potential PET-MAD ranked its faces and endings, and with D3 chose the arrangement, and but for magnetic metals and some other magnets set the film's thinning and inner displacements and each slab's far face, which DFT holds as they are. r²SCAN+rVV10 in our DFT code (PAW, 480 eV, dipole correction) relaxed up to 6 Å on each side of the interface, and the same atoms of each slab alone, for up to three pairs of endings. The values are those of the pair with the highest work of separation less the cost of its two cuts, which is the potential's less what the bare slabs gain in DFT. That pair's bare film is then compared, by its shape, with a table, made once beforehand, of the substrates that this library's calculations relaxed for the same cut of its face. Here the most like of them lies clearly above the lowest in a cell that tiles this one, of those with no more paired anions. So the film is also started from that lowest slab, strained to fit, and relaxed and run in the same way as the search's. It ends 0.14 J/m² lower, so the work of separation, the film's bare levels and the dipole are that film's. Band edges are those of the unstrained bulk crystals in HSE06, plus any spin–orbit shift, lined up by the atoms' potentials in each slab's middle, and followed to the interface along any field there. The spin–orbit shifts of BaTe are from r²SCAN in VASP.", "check_against_measurements": {"summary": "The barriers were compared with published measurements on 249 pairs, whatever face was measured and with a pair's two barriers related by its measured gap, and were 0.45 eV off for electrons and 0.53 for holes (root mean square), with the largest misses on wide gaps. Their differences between two substrates under one metal beat predicting none, though for electrons only narrowly without the gaps of over 5 eV, but those between two metals on one substrate didn't: they were 0.44 eV off against 0.38, though 70% of those measured at 0.2 eV or more had the right sign. The works were compared with those of 62 pairs, mostly from liquid drops on ceramics or glass and then raised by 28% (the median by which the solid metals' calculated surface energies exceed their liquids' measured surface tensions), and were 0.76 J/m² too high on average, most of all on nitrides, SiC and diamond, and their differences were worse than predicting none (1.04 against 0.54 J/m²). The dipole is unchecked. Where two metals' barriers were calculated to differ by 0.65 eV or more, the measured difference was typically a third of that, so a ranking of metals is the calculation's, and may not hold in real contacts. The 25 electron barriers that were calculated at 0.6 eV or less, with 1.5 eV or more for holes, were 0.5 eV too low on average. About a fifth of the library was added after this comparison: most of its magnets, ordered alloys and semimetals, every crystal of over 24 atoms, and those with Pr, Nd or a noble gas. Eleven electron barriers with those metals, seven of them Cr's, were then 0.77 eV off, or 0.43 without Cr on BN, which was 2.2 eV too low. Three more were stopped unfinished.", "properties": {"electron barrier": {"bar": "missed, with an error in a change of substrate of 0.63 eV, against a bar of 0.40 and 1.31 for predicting no change", "least_change_taken_as_resolved": "0.65 eV"}, "hole barrier": {"bar": "missed, with an error in a change of substrate of 0.80 eV, against a bar of 0.40 and 1.71 for predicting no change", "least_change_taken_as_resolved": "0.8 eV"}}, "failed": {"a barrier's change between two metals on one substrate": "an error of 0.44 eV, against a bar of 0.40 and 0.38 for predicting no change", "work of separation": "an error in a change of 1.04 J/m², against a bar of 0.45 and 0.54 for predicting no change"}}, "known_limit": "Against measurements of liquid metals on crystals with a gap, this method's works of separation did worse than predicting no change. They are those of ideal, clean faces, and can be many times the measured ones, above all on diamond, SiC and nitrides. Our DFT code often warns that a k-mesh, which is shifted off Γ, lacks the crystal's symmetry. For 107 bulk crystals with that warning, the HSE06 gaps were within 0.1 eV of VASP's. Its effect on the slabs is untested.", "warnings": ["Nothing tests how far the two crystals would react in time, or whether this interface could be grown. Other faces, endings or oxygen contents can give very different values."], "caution": "Some of these results are doubtful; see the notes after them.", "substrate": {"formula": "BaTe", "space_group": "Fm-3m", "lattice_lengths_A": [7.02, 7.02, 7.02], "face": "(100)", "cells_in_the_ending": 1, "outer_planes_before_relaxing": "BaTe, BaTe at 3.5 Å", "on_the_relaxed_bare_face": "each element's outermost atom lies at a depth of 0.0 Å for Te and 0.1 Å for Ba", "hse06_gap_eV": 2.04, "r2scan_rvv10_gap_without_spin_orbit_coupling_eV": 1.92, "spin_orbit_coupling_included": true, "bare_ionisation_energy_eV": 4.57, "bare_electron_affinity_eV": 2.53}, "film": {"formula": "ZrSi2", "space_group": "Cmcm", "lattice_lengths_A": [3.682, 14.811, 3.664], "face": "(010)", "cells_in_the_ending": 1, "outer_planes_before_relaxing": "Zr, Si at 0.8 Å, Si at 2.3 Å", "on_the_relaxed_bare_face": "each element's outermost atom lies at a depth of 0.0 Å for Si and 0.7 Å for Zr", "note": "The lattice lengths are the unstrained crystal's, and the bare levels the strained film's.", "bare_work_function_eV": 3.94}, "fit": "9 cells of ZrSi₂(010) on 5 of BaTe(100), with [100] along [01-3], in 123.2 Å² and 168 atoms; the film is strained by +1.0% and +0.5% in the plane and −0.3% along its normal", "values": {"electron_barrier_eV": 0.22, "hole_barrier_eV": 1.83, "work_of_separation_J_per_m2": 0.81, "shortest_distance_across_A": 3.02, "interface_dipole_eV": 1.19}, "standard_errors": {}, "definitions": {"electron_barrier_eV": "The substrate's conduction edge less the Fermi level.", "hole_barrier_eV": "The Fermi level less the substrate's valence edge.", "work_of_separation_J_per_m2": "The energy to part the interface into two relaxed slabs, with the film still strained.", "shortest_distance_across_A": "The shortest distance between an atom of the substrate and one of the film.", "interface_dipole_eV": "How far joining raises the film's levels against the substrate's, from where a common vacuum level puts them."}, "search": ["the learned potential PET-MAD, with D3's dispersion, relaxed 30 placings of 3 pairs of endings, and has a work of separation of 0.94 J/m² for this one, against its own bare slabs", "BaTe ends, before relaxing and in one cell of its face, in BaTe, BaTe at 3.5 Å", "ZrSi₂ ends, before relaxing and in one cell of its face, in Zr, Si at 0.8 Å, Si at 2.3 Å"], "other_endings": ["with ZrSi₂ ending in Si₂, Zr at 2.1 Å, Si at 2.9 Å, the search's own cells rank 0.11 J/m² behind in the same DFT, and that pair was taken no further", "with ZrSi₂ ending in Si, Zr at 0.8 Å, Si₂ at 2.9 Å, the search's own cells rank 0.17 J/m² behind in the same DFT, and that pair was taken no further"], "bonding": "shortest distance across 3.02 Å (Zr–Te, the film's atom first); contacts within 1.17 times their covalent radii and 0.7 Å of both atoms' shortest: Zr–Te 6.5 per nm² at 3.02–3.59 Å, Zr–Ba 6.5 per nm² at 3.14–4.11 Å, Si–Ba 3.2 per nm² at 3.41–3.70 Å", "structure": {"cell_A": [[4.964, 9.928, 0.0], [-9.928, 4.964, 0.0], [0.0, 0.0, 46.08]], "symbols": "Ba Te Ba Te Ba Te Ba Te Ba Te Ba Te Ba Te Ba Te Ba Te Ba Te Ba Te Ba Te Ba Te Ba Te Ba Te Ba Te Ba Te Ba Te Ba Te Ba Te Ba Te Ba Te Ba Te Ba Te Ba Te Ba Te Ba Te Ba Te Ba Te Ba Te Si Si Zr Si Si Zr Si Si Zr Si Si Zr Si Si Zr Si Si Zr Si Si Zr Si Si Zr Si Si Zr Si Si Zr Si Si Zr Si Si Zr Si Si Zr Si Si Zr Si Si Zr Si Si Zr Si Si Zr Si Si Zr Si Si Zr Si Si Zr Si Si Zr Si Si Zr Si Si Zr Si Si Zr Si Si Zr Si Si Zr Si Si Zr Si Si Zr Si Si Zr Si Si Zr Si Si Zr Si Si Zr Si Si Zr Si Si Zr Si Si Zr Si Si Zr", "substrate_atoms": 60, "positions_from_the_learned_potential_A": [[-2.48, 7.45, 6.66], [-4.96, 4.97, 6.58], [-4.96, 4.97, 10.06], [-2.48, 7.45, 10.08], [-2.48, 7.45, 13.58], [-4.96, 4.96, 13.58], [-4.96, 4.96, 17.09], [-2.48, 7.45, 17.09], [-2.49, 7.44, 20.56], [-4.98, 4.95, 20.61], [-4.85, 5.01, 24.01], [-2.47, 7.4, 24.06], [-2.48, 12.41, 6.66], [-4.96, 9.93, 6.58], [-4.96, 9.93, 10.06], [-2.48, 12.42, 10.08], [-2.48, 12.41, 13.58], [-4.96, 9.93, 13.58], [-4.96, 9.93, 17.09], [-2.48, 12.41, 17.09], [-2.5, 12.41, 20.58], [-4.98, 9.92, 20.62], [-5.1, 10.0, 24.02], [-2.53, 12.5, 24.32], [-7.44, 7.45, 6.66], [-9.92, 4.97, 6.58], [-9.92, 4.97, 10.06], [-7.44, 7.45, 10.08], [-7.45, 7.45, 13.58], [-0.0, 0.0, 13.58], [0.0, 0.0, 17.09], [-7.45, 7.45, 17.09], [-7.44, 7.44, 20.57], [0.01, 0.02, 20.58], [-5.02, 14.68, 23.95], [-7.44, 7.45, 24.61], [2.49, 7.45, 6.66], [0.0, 4.97, 6.58], [0.01, 4.97, 10.06], [2.49, 7.45, 10.08], [2.48, 7.45, 13.58], [0.0, 4.96, 13.58], [-0.0, 4.96, 17.09], [2.48, 7.45, 17.09], [2.46, 7.45, 20.53], [0.0, 4.93, 20.59], [-0.13, 4.95, 23.96], [2.38, 7.46, 23.99], [-2.48, 2.49, 6.66], [0.0, 9.93, 6.58], [0.01, 9.93, 10.06], [-2.48, 2.49, 10.08], [-2.48, 2.48, 13.58], [0.0, 9.93, 13.58], [-0.0, 9.93, 17.09], [-2.48, 2.48, 17.09], [-2.49, 2.47, 20.57], [-0.02, 9.95, 20.67], [-0.02, 9.94, 24.08], [-2.42, 2.38, 24.3], [3.67, 9.7, 39.5], [-5.42, 12.18, 39.5], [-4.6, 13.84, 37.34], [2.85, 8.04, 36.6], [-8.74, 5.56, 35.05], [3.67, 9.7, 34.26], [-0.46, 1.43, 32.13], [-4.6, 13.84, 32.13], [-5.43, 12.19, 29.99], [3.68, 9.7, 29.08], [-4.67, 13.91, 27.41], [-0.54, 1.55, 27.02], [0.36, 3.09, 39.5], [-8.73, 5.56, 39.5], [-7.91, 7.22, 37.34], [-0.46, 1.43, 36.6], [-7.08, 8.87, 35.05], [0.36, 3.08, 34.26], [1.19, 4.74, 32.13], [-7.91, 7.22, 32.13], [-8.75, 5.55, 30.02], [0.31, 3.09, 29.21], [-7.96, 7.13, 27.83], [1.32, 4.62, 27.11], [2.02, 6.4, 39.5], [-7.07, 8.87, 39.5], [-6.26, 10.53, 37.34], [1.19, 4.73, 36.6], [-5.43, 12.18, 35.05], [2.02, 6.39, 34.26], [2.85, 8.05, 32.13], [-6.25, 10.53, 32.13], [-7.09, 8.87, 30.01], [2.04, 6.38, 29.09], [-6.16, 10.53, 27.46], [2.8, 7.98, 26.93], [-2.95, 13.01, 39.5], [-2.11, 10.52, 39.5], [-1.29, 12.18, 37.34], [-3.77, 11.35, 36.6], [-5.43, 3.91, 35.05], [-2.95, 13.01, 34.26], [-7.08, 4.74, 32.13], [-1.29, 12.18, 32.13], [-2.12, 10.54, 30.01], [-2.96, 13.05, 29.11], [-1.21, 12.23, 27.63], [-7.13, 4.72, 26.93], [-6.26, 6.4, 39.5], [-5.42, 3.9, 39.5], [-4.6, 5.56, 37.34], [-7.08, 4.73, 36.6], [-3.77, 7.22, 35.05], [-6.26, 6.39, 34.26], [-5.43, 8.05, 32.13], [-4.6, 5.56, 32.13], [-5.43, 3.91, 30.01], [-6.22, 6.33, 29.18], [-4.63, 5.49, 27.42], [-5.52, 7.96, 27.07], [-4.6, 9.7, 39.5], [-3.76, 7.21, 39.5], [-2.95, 8.87, 37.34], [-5.43, 8.04, 36.6], [-2.12, 10.53, 35.05], [-4.6, 9.7, 34.26], [-3.77, 11.36, 32.13], [-2.94, 8.87, 32.13], [-3.78, 7.21, 30.01], [-4.61, 9.71, 29.14], [-3.01, 8.92, 27.53], [-3.67, 11.46, 27.03], [0.36, 11.36, 39.5], [1.2, 8.87, 39.5], [2.02, 10.53, 37.34], [-0.46, 9.7, 36.6], [-2.12, 2.25, 35.05], [0.36, 11.35, 34.26], [-3.77, 3.08, 32.13], [2.02, 10.53, 32.13], [1.2, 8.85, 30.0], [0.4, 11.38, 29.21], [2.0, 10.47, 27.53], [-3.67, 3.04, 27.03], [-2.95, 4.74, 39.5], [-2.11, 2.25, 39.5], [-1.29, 3.91, 37.34], [-3.77, 3.08, 36.6], [-0.46, 5.56, 35.05], [-2.95, 4.74, 34.26], [-2.12, 6.39, 32.13], [-1.29, 3.91, 32.13], [-2.12, 2.26, 30.02], [-2.95, 4.76, 29.1], [-1.24, 4.04, 27.51], [-2.19, 6.49, 26.97], [-1.29, 8.05, 39.5], [-0.46, 5.56, 39.5], [0.36, 7.22, 37.34], [-2.12, 6.39, 36.6], [1.19, 8.87, 35.05], [-1.29, 8.04, 34.26], [-0.46, 9.7, 32.13], [0.37, 7.22, 32.13], [-0.47, 5.57, 30.01], [-1.32, 8.0, 29.17], [0.34, 7.14, 27.49], [-0.49, 9.68, 27.28]], "relaxed_positions_A": [[-2.48, 7.45, 6.66], [-4.96, 4.97, 6.58], [-4.96, 4.97, 10.06], [-2.48, 7.45, 10.08], [-2.48, 7.45, 13.58], [-4.96, 4.96, 13.58], [-4.96, 4.96, 17.09], [-2.48, 7.45, 17.09], [-2.47, 7.44, 20.6], [-4.96, 4.94, 20.57], [-4.79, 4.98, 24.02], [-2.48, 7.42, 24.04], [-2.48, 12.41, 6.66], [-4.96, 9.93, 6.58], [-4.96, 9.93, 10.06], [-2.48, 12.42, 10.08], [-2.48, 12.41, 13.58], [-4.96, 9.93, 13.58], [-4.96, 9.93, 17.09], [-2.48, 12.41, 17.09], [-2.48, 12.41, 20.62], [-4.97, 9.93, 20.54], [-5.07, 10.02, 23.96], [-2.52, 12.49, 24.3], [-7.44, 7.45, 6.66], [-9.92, 4.97, 6.58], [-9.92, 4.97, 10.06], [-7.44, 7.45, 10.08], [-7.45, 7.45, 13.58], [0.0, 0.0, 13.58], [0.0, 0.0, 17.09], [-7.45, 7.45, 17.09], [-7.42, 7.43, 20.62], [0.01, 0.01, 20.54], [-5.0, 14.69, 23.96], [-7.33, 7.37, 24.49], [2.49, 7.45, 6.66], [0.0, 4.97, 6.58], [0.01, 4.97, 10.06], [2.49, 7.45, 10.08], [2.48, 7.45, 13.58], [0.0, 4.96, 13.58], [0.0, 4.96, 17.09], [2.48, 7.45, 17.09], [2.45, 7.46, 20.56], [0.0, 4.92, 20.58], [-0.11, 4.93, 24.04], [2.38, 7.46, 23.96], [-2.48, 2.49, 6.66], [0.0, 9.93, 6.58], [0.01, 9.93, 10.06], [-2.48, 2.49, 10.08], [-2.48, 2.48, 13.58], [0.0, 9.93, 13.58], [0.0, 9.93, 17.09], [-2.48, 2.48, 17.09], [-2.49, 2.46, 20.62], [-0.02, 9.95, 20.66], [-0.03, 9.92, 24.19], [-2.4, 2.36, 24.29], [3.66, 9.71, 39.51], [-5.43, 12.19, 39.51], [-4.61, 13.84, 37.35], [2.84, 8.05, 36.62], [-8.75, 5.57, 35.07], [3.66, 9.71, 34.27], [-0.47, 1.43, 32.14], [-4.61, 13.85, 32.14], [-5.44, 12.19, 30.01], [3.68, 9.69, 29.1], [-4.69, 13.9, 27.36], [-0.52, 1.55, 27.04], [0.35, 3.09, 39.51], [-8.74, 5.57, 39.51], [-7.92, 7.22, 37.35], [-0.47, 1.43, 36.62], [-7.09, 8.88, 35.07], [0.35, 3.09, 34.27], [1.18, 4.74, 32.14], [-7.92, 7.23, 32.14], [-8.74, 5.56, 30.02], [0.28, 3.11, 29.23], [-7.95, 7.16, 27.83], [1.28, 4.65, 27.19], [2.01, 6.4, 39.51], [-7.08, 8.88, 39.51], [-6.26, 10.53, 37.35], [1.18, 4.74, 36.62], [-5.44, 12.19, 35.07], [2.01, 6.4, 34.27], [2.84, 8.05, 32.14], [-6.26, 10.54, 32.14], [-7.09, 8.87, 30.03], [2.03, 6.38, 29.13], [-6.16, 10.54, 27.43], [2.8, 7.99, 26.91], [-2.96, 13.02, 39.51], [-2.12, 10.53, 39.51], [-1.3, 12.19, 37.35], [-3.78, 11.36, 36.62], [-5.44, 3.92, 35.07], [-2.96, 13.02, 34.27], [-7.09, 4.74, 32.14], [-1.3, 12.19, 32.14], [-2.14, 10.56, 30.02], [-2.99, 13.06, 29.11], [-1.22, 12.24, 27.64], [-7.13, 4.76, 26.94], [-6.27, 6.4, 39.51], [-5.43, 3.91, 39.51], [-4.61, 5.57, 37.35], [-7.09, 4.74, 36.62], [-3.78, 7.23, 35.07], [-6.27, 6.4, 34.27], [-5.44, 8.05, 32.14], [-4.61, 5.57, 32.14], [-5.43, 3.92, 30.02], [-6.19, 6.36, 29.17], [-4.61, 5.49, 27.38], [-5.5, 7.98, 27.02], [-4.61, 9.71, 39.51], [-3.77, 7.22, 39.51], [-2.96, 8.88, 37.35], [-5.44, 8.05, 36.62], [-2.13, 10.53, 35.07], [-4.61, 9.71, 34.27], [-3.78, 11.36, 32.14], [-2.95, 8.88, 32.14], [-3.77, 7.23, 30.03], [-4.63, 9.72, 29.15], [-3.01, 8.93, 27.55], [-3.69, 11.45, 27.02], [0.35, 11.37, 39.51], [1.19, 8.88, 39.51], [2.01, 10.53, 37.35], [-0.47, 9.71, 36.62], [-2.13, 2.26, 35.07], [0.35, 11.36, 34.27], [-3.78, 3.09, 32.14], [2.01, 10.54, 32.14], [1.21, 8.86, 30.02], [0.39, 11.37, 29.22], [2.01, 10.46, 27.52], [-3.69, 3.03, 27.03], [-2.96, 4.75, 39.51], [-2.12, 2.26, 39.51], [-1.3, 3.91, 37.35], [-3.78, 3.09, 36.62], [-0.47, 5.57, 35.07], [-2.96, 4.74, 34.27], [-2.13, 6.4, 32.14], [-1.3, 3.92, 32.14], [-2.13, 2.26, 30.04], [-2.96, 4.76, 29.1], [-1.27, 4.05, 27.44], [-2.18, 6.5, 26.98], [-1.3, 8.06, 39.51], [-0.46, 5.57, 39.51], [0.35, 7.22, 37.35], [-2.13, 6.4, 36.62], [1.18, 8.88, 35.07], [-1.3, 8.05, 34.27], [-0.47, 9.71, 32.14], [0.36, 7.23, 32.14], [-0.49, 5.58, 30.03], [-1.31, 8.05, 29.19], [0.34, 7.17, 27.51], [-0.49, 9.72, 27.29]], "largest_force_eV_per_A": 0.077}, "notes_on_the_results": {"warnings": ["Alone, the slab of ZrSi₂ has rearranged, moving an atom of Si by 1.3 Å. Its bare levels are that slab's, and the work is measured against it.", "The joined cell is the search's own, and wasn't started again from the lower bare film, so it may not be the lowest. A lower one would have a higher work, and could have another line-up and dipole.", "The comparison with measurements had each search's own bare slabs and joined cell, so it doesn't test a work that is found this way."]}, "run_times": ["structure search with the learned potential PET-MAD and D3 (168 atoms): 201 s on 16 vCPUs (AMD EPYC).", "r²SCAN+rVV10 potentials and edges of a bulk crystal in our DFT code (2 atoms): 9 s on 16 vCPUs (AMD EPYC).", "HSE06 band edges of a bulk crystal in our DFT code (2 atoms): 9 s on 16 vCPUs (AMD EPYC).", "r²SCAN+rVV10 relaxation of a slab in our DFT code, 7 runs (60 to 168 atoms): 45 to 706 s each on 16 vCPUs (AMD EPYC, Intel Xeon).", "r²SCAN+rVV10 single point of a slab in our DFT code, 3 runs (168 atoms): 344 to 723 s each on 60 vCPUs (Intel Xeon).", "r²SCAN+rVV10 single point of a slab in our DFT code, 4 runs (60 to 108 atoms): 52 to 187 s each on 16 vCPUs (AMD EPYC, Intel Xeon).", "r²SCAN+rVV10 relaxation of the film that starts from the table's slab in our DFT code (108 atoms): 129 s on 16 vCPUs (Intel Xeon).", "r²SCAN+rVV10 single point of the film that starts from the table's slab in our DFT code (108 atoms): 172 s on 16 vCPUs (Intel Xeon).", "HSE06 band edges of BaTe, at listed points and over the zone, in our DFT code (2 atoms): 11 s on 16 vCPUs (AMD EPYC)."]}